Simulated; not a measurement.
{"series": "The cleavage of fluorite-type SrF2", "what_changes": "the plane", "about": "These values are gathered from the members' own records, and the series may have further members that aren't given here. A pair of members is compared in the methods that have both. The methods disagree on it if two put it in opposite orders, each by more than any stated margin, and it's otherwise too close to tell if one is within that margin. Signs are counted likewise. A percentage is null where the mean size is within the margin. Agreement between methods doesn't show that they're right.", "quantities": [{"quantity": "the lowest relaxed work of separation, in J/m²", "methods_and_checks": ["The work of separation is the energy to part the crystal at a cut, per unit area, and so is the sum of the two new faces' energies. The rigid one moves the two sides apart with no atom relaxed, and the traction is its slope with the opening. r²SCAN relaxed a member in VASP 6.6.1 (a patched build), and any other functional is a single point on its structures, strained to its own lattice but for HSE06 and r²SCAN+rVV10. On the cases calculated so far, the main method missed its check against published measurements, most of them taken from abstracts or at second hand: Griffith's toughness was off by 31% (0.18 MPa√m) at the median of 37 measured planes of brittle crystals, and too low in 25, and the order was right in 92% of the pairs whose measurements differ by over 30%. The plane of lowest toughness was one that is seen to cleave most readily in 36 of 47 crystals."], "members": [{"member": "(1 1 1)", "r2SCAN": 0.881, "PBEsol": 0.766, "r2SCAN+rVV10": 1.075, "HSE06": 0.723}, {"member": "(1 0 0)", "note": "The wider slab's relaxation reaches its held middle, whose bonds changed by up to 5.0% and whose forces reach 0.2 eV/Å. So a thicker slab may give a lower work.", "r2SCAN": 1.735, "PBEsol": 1.528, "r2SCAN+rVV10": 1.989, "HSE06": 1.475}, {"member": "(1 1 0)", "r2SCAN": 1.182, "PBEsol": 1.039, "r2SCAN+rVV10": 1.394, "HSE06": 1.0}, {"member": "(2 1 1)", "note": "Even in the plane's own cell, the clean faces are a reconstruction that the search found, and which may need heat to form. Relaxed as they were cut, their work without spin is 0.41 J/m², or 31%, higher.", "r2SCAN": 1.344, "PBEsol": 1.176, "r2SCAN+rVV10": 1.57, "HSE06": 1.12}], "agreement": {"margin": 0.03, "all methods": {"on_each_member's_sign": {"agree": 4, "disagree": 0}, "on_each_pair's_order": {"agree": 6, "disagree": 0}}, "PBEsol against r2SCAN": {"on_each_member's_sign": {"agree": 4, "disagree": 0}, "on_each_pair's_order": {"agree": 6, "disagree": 0}, "mean_difference": -0.158, "mean_absolute_difference_as_percent_of_the_mean_size": 12.3, "mean_absolute_difference_in_changes_between_members_as_percent_of_their_mean_size": 11.0}, "r2SCAN+rVV10 against r2SCAN": {"on_each_member's_sign": {"agree": 4, "disagree": 0}, "on_each_pair's_order": {"agree": 6, "disagree": 0}, "mean_difference": 0.221, "mean_absolute_difference_as_percent_of_the_mean_size": 17.2, "mean_absolute_difference_in_changes_between_members_as_percent_of_their_mean_size": 7.1}, "HSE06 against r2SCAN": {"on_each_member's_sign": {"agree": 4, "disagree": 0}, "on_each_pair's_order": {"agree": 6, "disagree": 0}, "mean_difference": -0.206, "mean_absolute_difference_as_percent_of_the_mean_size": 16.0, "mean_absolute_difference_in_changes_between_members_as_percent_of_their_mean_size": 12.8}}}, {"quantity": "the rigid work of separation, in J/m²", "methods_and_checks": ["The work of separation is the energy to part the crystal at a cut, per unit area, and so is the sum of the two new faces' energies. The rigid one moves the two sides apart with no atom relaxed, and the traction is its slope with the opening. r²SCAN relaxed a member in VASP 6.6.1 (a patched build), and any other functional is a single point on its structures, strained to its own lattice but for HSE06 and r²SCAN+rVV10. On the cases calculated so far, the main method missed its check against published measurements, most of them taken from abstracts or at second hand: Griffith's toughness was off by 31% (0.18 MPa√m) at the median of 37 measured planes of brittle crystals, and too low in 25, and the order was right in 92% of the pairs whose measurements differ by over 30%. The plane of lowest toughness was one that is seen to cleave most readily in 36 of 47 crystals."], "members": [{"member": "(1 1 1)", "r2SCAN": 0.888, "PBEsol": 0.772, "r2SCAN+rVV10": 1.086}, {"member": "(1 0 0)", "note": "The wider slab's relaxation reaches its held middle, whose bonds changed by up to 5.0% and whose forces reach 0.2 eV/Å. So a thicker slab may give a lower work.", "r2SCAN": 2.45, "PBEsol": 2.25, "r2SCAN+rVV10": 2.69}, {"member": "(1 1 0)", "r2SCAN": 1.473, "PBEsol": 1.347, "r2SCAN+rVV10": 1.677}, {"member": "(2 1 1)", "note": "Even in the plane's own cell, the clean faces are a reconstruction that the search found, and which may need heat to form. Relaxed as they were cut, their work without spin is 0.41 J/m², or 31%, higher.", "r2SCAN": 2.42, "PBEsol": 2.26, "r2SCAN+rVV10": 2.63}], "agreement": {"margin": 0.03, "all methods": {"on_each_member's_sign": {"agree": 4, "disagree": 0}, "on_each_pair's_order": {"agree": 5, "disagree": 0, "too_close_to_tell": 1}}, "PBEsol against r2SCAN": {"on_each_member's_sign": {"agree": 4, "disagree": 0}, "on_each_pair's_order": {"agree": 5, "disagree": 0, "too_close_to_tell": 1}, "mean_difference": -0.151, "mean_absolute_difference_as_percent_of_the_mean_size": 8.3, "mean_absolute_difference_in_changes_between_members_as_percent_of_their_mean_size": 5.1}, "r2SCAN+rVV10 against r2SCAN": {"on_each_member's_sign": {"agree": 4, "disagree": 0}, "on_each_pair's_order": {"agree": 5, "disagree": 0, "too_close_to_tell": 1}, "mean_difference": 0.213, "mean_absolute_difference_as_percent_of_the_mean_size": 11.8, "mean_absolute_difference_in_changes_between_members_as_percent_of_their_mean_size": 2.3}}}, {"quantity": "the peak of the rigid traction, in GPa", "methods_and_checks": ["The work of separation is the energy to part the crystal at a cut, per unit area, and so is the sum of the two new faces' energies. The rigid one moves the two sides apart with no atom relaxed, and the traction is its slope with the opening. r²SCAN relaxed a member in VASP 6.6.1 (a patched build), and any other functional is a single point on its structures, strained to its own lattice but for HSE06 and r²SCAN+rVV10. On the cases calculated so far, the main method missed its check against published measurements, most of them taken from abstracts or at second hand: Griffith's toughness was off by 31% (0.18 MPa√m) at the median of 37 measured planes of brittle crystals, and too low in 25, and the order was right in 92% of the pairs whose measurements differ by over 30%. The plane of lowest toughness was one that is seen to cleave most readily in 36 of 47 crystals."], "members": [{"member": "(1 1 1)", "r2SCAN": 7.82, "PBEsol": 7.07, "r2SCAN+rVV10": 8.7}, {"member": "(1 0 0)", "note": "The wider slab's relaxation reaches its held middle, whose bonds changed by up to 5.0% and whose forces reach 0.2 eV/Å. So a thicker slab may give a lower work.", "r2SCAN": 16.0, "PBEsol": 15.1, "r2SCAN+rVV10": 16.8}, {"member": "(1 1 0)", "r2SCAN": 10.0, "PBEsol": 9.33, "r2SCAN+rVV10": 10.9}, {"member": "(2 1 1)", "note": "Even in the plane's own cell, the clean faces are a reconstruction that the search found, and which may need heat to form. Relaxed as they were cut, their work without spin is 0.41 J/m², or 31%, higher.", "r2SCAN": 12.0, "PBEsol": 11.2, "r2SCAN+rVV10": 12.9}], "agreement": {"margin": 0.3, "all methods": {"on_each_member's_sign": {"agree": 4, "disagree": 0}, "on_each_pair's_order": {"agree": 6, "disagree": 0}}, "PBEsol against r2SCAN": {"on_each_member's_sign": {"agree": 4, "disagree": 0}, "on_each_pair's_order": {"agree": 6, "disagree": 0}, "mean_difference": -0.78, "mean_absolute_difference_as_percent_of_the_mean_size": 6.8, "mean_absolute_difference_in_changes_between_members_as_percent_of_their_mean_size": 2.8}, "r2SCAN+rVV10 against r2SCAN": {"on_each_member's_sign": {"agree": 4, "disagree": 0}, "on_each_pair's_order": {"agree": 6, "disagree": 0}, "mean_difference": 0.87, "mean_absolute_difference_as_percent_of_the_mean_size": 7.6, "mean_absolute_difference_in_changes_between_members_as_percent_of_their_mean_size": 1.2}}}, {"quantity": "Griffith's toughness at its least, in MPa√m", "methods_and_checks": ["The work of separation is the energy to part the crystal at a cut, per unit area, and so is the sum of the two new faces' energies. The rigid one moves the two sides apart with no atom relaxed, and the traction is its slope with the opening. r²SCAN relaxed a member in VASP 6.6.1 (a patched build), and any other functional is a single point on its structures, strained to its own lattice but for HSE06 and r²SCAN+rVV10. On the cases calculated so far, the main method missed its check against published measurements, most of them taken from abstracts or at second hand: Griffith's toughness was off by 31% (0.18 MPa√m) at the median of 37 measured planes of brittle crystals, and too low in 25, and the order was right in 92% of the pairs whose measurements differ by over 30%. The plane of lowest toughness was one that is seen to cleave most readily in 36 of 47 crystals."], "members": [{"member": "(1 1 1)", "r2SCAN": 0.296}, {"member": "(1 0 0)", "note": "The wider slab's relaxation reaches its held middle, whose bonds changed by up to 5.0% and whose forces reach 0.2 eV/Å. So a thicker slab may give a lower work.", "r2SCAN": 0.42}, {"member": "(1 1 0)", "r2SCAN": 0.342}, {"member": "(2 1 1)", "note": "Even in the plane's own cell, the clean faces are a reconstruction that the search found, and which may need heat to form. Relaxed as they were cut, their work without spin is 0.41 J/m², or 31%, higher.", "r2SCAN": 0.366}]}]}